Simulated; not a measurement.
{"property": "nucleation of a metal on a surface: a small cluster, flat against heaped", "metal": "Sb", "atoms": 6, "substrate": "bare Si(100), with buckled dimers (p(2×2))", "series": ["Sb clusters on bare Si(100), with buckled dimers (p(2×2)), by the number of atoms", "Clusters of 6 atoms on bare Si(100), with buckled dimers (p(2×2)), by the metal", "Clusters of 6 Sb atoms, by the substrate"], "slab": "The slab was cut from the bulk crystal, with 7 atomic layers and an H-capped back. The lowest 2 layers and their H are held. Its cell has 72 atoms. The p(2×2) buckling stands in for the real face's closely related c(4×2).", "method": "Plane-wave PAW DFT, with a dipole correction, a 2×2 k-mesh shifted off Γ and 0.03 eV of Gaussian smearing, from which the energies are extrapolated to none. r²SCAN+rVV10 (cutoff 510 eV) chose the structures. PBEsol (510 eV) and rev-vdW-DF2 (510 eV) relaxed those again wherever they give a value, with no wider search. All are on r²SCAN+rVV10's lattice. HSE06+D3(BJ) (510 eV) gives single points on r²SCAN+rVV10's structures. In the DFT code each final energy had a search for lower electronic states with collinear spins, which doesn't try every magnetic order. There is no spin–orbit, zero-point or thermal term, and no vibrations were calculated. The free atom is in each method's lowest state, which needn't be the real atom's.", "search": "The learned potentials PET-MAD-S v1.6.0 and PET-OMat-S v1.0.0 (with D3) and a third one relaxed 530 random, grown and altered starts, and any that split or came within 4.3 Å of its periodic image was dropped. r²SCAN+rVV10 at 450 eV on a 1×1 k-mesh shifted off Γ began to relax 20 of their low structures, and went on with 3, of which 3 had the full settings. A potential also chose some of the relaxations' steps, but every structure here ends on DFT's own forces (at most 0.06 eV/Å, or 0.08 in the other relaxed methods). In PBEsol and rev-vdW-DF2 the lone adatom is a lower one, at another site or spin than the one that is printed, from a separate search for its diffusion in the same cell. The clusters had no such search, so that is left out of the agreement on the binding's sign.", "definitions": "A cluster is heaped if an atom sits on top of others, or stands over 1.2 Å above one and clearly further from the slab, so an upright one counts. Any other is called flat, and can be tilted, puckered or even three-dimensional. Either may be a saddle. One under which a bond of the slab has parted counts apart, as reacted. Reactions, alloying and defects weren't searched for. But for their difference, the energies are of the lower of flat and heaped, and a positive binding is a gain.", "known_errors": "This method missed our own marks against measurements. In r²SCAN+rVV10, dimers' binding on metals had a median error of 47% (0.09 eV; always guessing the measured median gives 34%), too strong in 6 of 14, with the right sign in 10 of 11 changes over 0.1 eV. Lone atoms' binding, nearly all on metals, had a median error of 26% (0.53 eV; always guessing the measured median gives 15%), too strong in 21 of 26, with the right sign in 48 of 62 changes over 0.1 eV. Whether the flat cluster of six is the lower gave the observed wetting in 50 of 59 pairs, and wrongly said 'wets' in 9 and 'does not wet' in 0, while guessing that metals alone are wetted gets 50. No nitride, silica or passivated face was among these. A search of twice the effort from another seed, on 25 random pairs of this sort, ended over 0.1 eV lower for 8 of 129 structures and as much higher for 1 (by at most 1.2 eV, or 11% of that one's binding against free atoms). It found 6 forms that the first hadn't, and missed 3. With a denser mesh (and a metal one layer thicker) or a wider sheet, the binding per atom of 12 clusters of four against free atoms moved by at most 0.09 eV (2%). Heaped less flat moved by at most 0.11 eV (10% of its mean size), but for one case whose new search missed the lowest heap, by 2.0 eV.", "doubts": ["Some of these results are doubtful; see the notes after them."], "energies_eV": {"heaped less flat, for the whole cluster (positive if flat is lower)": {"r²SCAN+rVV10": 0.67, "PBEsol": 0.64, "rev-vdW-DF2": 0.56, "HSE06+D3(BJ)": 0.57}, "binding per atom, against lone adatoms": {"r²SCAN+rVV10": 0.57, "PBEsol": 0.48, "rev-vdW-DF2": 0.62, "HSE06+D3(BJ)": 0.68}, "binding of the last atom, against a lone adatom": {"r²SCAN+rVV10": 1.28, "PBEsol": 1.48, "rev-vdW-DF2": 1.48}, "binding per atom, against free atoms": {"r²SCAN+rVV10": 3.56, "PBEsol": 3.76, "rev-vdW-DF2": 3.59, "HSE06+D3(BJ)": 3.71}, "binding against two clusters, of 4 and 2 atoms": {"r²SCAN+rVV10": -0.33, "PBEsol": -0.37, "rev-vdW-DF2": -0.17, "HSE06+D3(BJ)": -0.1}, "binding against two clusters, of 3 and 3 atoms": {"r²SCAN+rVV10": 1.46, "PBEsol": 1.55, "rev-vdW-DF2": 1.44}}, "agreement_on_the_sign": {"heaped less flat, for the whole cluster (positive if flat is lower)": "all 4 methods agree", "binding per atom, against lone adatoms": "all 2 methods agree"}, "structures_in_r²SCAN+rVV10": {"surface_cell_ang": [[10.87, 0.0], [0.0, 10.87]], "flat": {"shape": "planar", "raised_atoms": 0, "distances_between_neighbours_ang": [2.89, 2.89, 2.93, 2.93, 2.93], "each_atom's_nearest_in_the_slab_ang": ["Si 2.63", "Si 2.61", "Si 2.61", "Si 2.63", "Si 2.60, Si 2.66", "Si 2.60, Si 2.66"], "heights_over_the_clean_slab's_highest_atom_but_H_ang": [2.28, 2.19, 2.19, 2.28, 2.0, 2.0], "largest_move_of_a_slab_atom_but_H_ang": 0.5, "bader_charge_e": -0.06, "atoms'_Hirshfeld_moments_muB": [0.0, 0.0, 0.0, 0.0, 0.0, 0.0], "moment_of_the_cell_muB": 0.0, "highest_filled_and_lowest_empty_level_on_the_mesh_from_the_vacuum_eV": [-5.08, -3.5], "binding_within_the_cluster_lifted_off_and_frozen_eV": 9.2, "binding_of_that_frozen_cluster_to_the_slab_eV": 12.19, "distance_to_its_periodic_image_ang": 4.7, "atoms_from_its_middle_ang": ["Sb -2.61 -0.98 0.12", "Sb 2.11 -0.04 0.03", "Sb 0.04 -2.11 0.03", "Sb 0.98 2.62 0.12", "Sb 3.52 4.03 -0.16", "Sb -4.03 -3.52 -0.16"], "nearest_slab_atoms_ang": ["Si -5.01 -3.05 -2.52", "Si 3.06 5.01 -2.52", "Si 2.09 0.50 -2.52", "Si -0.50 -2.09 -2.52", "Si -2.27 -0.51 -2.44", "Si 0.51 2.28 -2.44", "Si -3.31 -4.69 -2.43", "Si 4.69 3.31 -2.43"]}, "heaped": {"shape": "three-dimensional", "raised_atoms": 1, "distances_between_neighbours_ang": [2.85, 2.86, 2.87, 2.88, 2.88, 2.95], "each_atom's_nearest_in_the_slab_ang": ["Si 2.56", "Si 3.94", "Si 2.65", "Si 2.56", "Si 2.62, Si 2.63", "Si 2.65"], "heights_over_the_clean_slab's_highest_atom_but_H_ang": [1.96, 3.23, 2.3, 1.98, 2.02, 2.28], "largest_move_of_a_slab_atom_but_H_ang": 0.56, "atoms'_Hirshfeld_moments_muB": [0.0, 0.0, 0.0, 0.0, 0.0, 0.0], "moment_of_the_cell_muB": 0.0, "highest_filled_and_lowest_empty_level_on_the_mesh_from_the_vacuum_eV": [-4.98, -4.1], "binding_within_the_cluster_lifted_off_and_frozen_eV": 10.49, "binding_of_that_frozen_cluster_to_the_slab_eV": 10.22, "distance_to_its_periodic_image_ang": 6.3, "atoms_from_its_middle_ang": ["Sb -1.57 1.53 -0.33", "Sb -0.96 -0.95 0.93", "Sb 2.95 0.91 0.00", "Sb 1.54 -1.58 -0.31", "Sb -2.86 -2.85 -0.27", "Sb 0.91 2.95 -0.01"], "nearest_slab_atoms_ang": ["Si -1.03 0.64 -2.67", "Si 0.66 -1.06 -2.66", "Si -2.07 -3.72 -2.62", "Si -3.76 -2.08 -2.62", "Si 3.22 1.54 -2.55", "Si 1.55 3.26 -2.57"]}}, "states_in_HSE06+D3(BJ)": {"flat": {"moment_of_the_cell_muB": 0.0, "highest_filled_and_lowest_empty_level_on_the_mesh_from_the_vacuum_eV": [-5.26, -3.29]}, "heaped": {"moment_of_the_cell_muB": 0.0, "highest_filled_and_lowest_empty_level_on_the_mesh_from_the_vacuum_eV": [-5.15, -3.91]}, "clean slab": {"band_edges_from_the_vacuum_on_a_2x2_mesh_through_Gamma_eV": [-5.52, -4.79]}, "D3's_part_of_heaped_less_flat_which_can_jump_with_coordination_eV": -0.12}, "lone_adatom": {"binding_against_the_free_atom_eV": {"r²SCAN+rVV10": 3.0, "PBEsol": 3.28, "rev-vdW-DF2": 2.97, "HSE06+D3(BJ)": 3.03}, "in_r²SCAN+rVV10": {"each_atom's_nearest_in_the_slab_ang": ["Si 2.57, Si 2.59"], "heights_over_the_clean_slab's_highest_atom_but_H_ang": [1.91], "largest_move_of_a_slab_atom_but_H_ang": 0.46, "bader_charge_e": 0.05, "atoms'_Hirshfeld_moments_muB": [0.8], "moment_of_the_cell_muB": 1.0, "highest_filled_and_lowest_empty_level_on_the_mesh_from_the_vacuum_eV": [-5.07, -4.55]}}, "free_atom's_unpaired_electrons": {"r²SCAN+rVV10": 3.0, "PBEsol": 3.0, "rev-vdW-DF2": 3.0, "HSE06+D3(BJ)": 3.0}, "clean_slab_in_r²SCAN+rVV10": {"band_edges_from_the_vacuum_on_a_2x2_mesh_through_Gamma_eV": [-5.36, -4.98]}, "other_runs": "Those of the lone adatom, the clean slab and the other references are in this pair's record of two atoms, and each smaller cluster's in its own.", "notes_on_the_results": {"doubts": ["The lone adatom is only metastable. A separate search found one that stretches or opens a bond of the surface, and is more strongly bound by 0.18 eV in PBEsol (5% of its binding).", "The program questioned the state or energy of the lone adatom in HSE06+D3(BJ) (dispersion_reference_change), the heaped cluster in HSE06+D3(BJ) (dispersion_reference_change) and the clean slab in HSE06+D3(BJ) (dispersion_reference_change)."]}, "run_times": ["relaxations with a learned potential, and not DFT, 5 runs (78 atoms): 1 to 26 s each on one shared H100.", "search for a cluster's structures on the learned potential PET-MAD-S v1.6.0 (78 atoms): 768 s on 8 vCPUs (AMD EPYC).", "search for a cluster's structures on the learned potential PET-OMat-S v1.0.0 (78 atoms): 428 s on 8 vCPUs (AMD EPYC).", "r²SCAN+rVV10 points of a first look at a cluster, in the DFT code, 11 runs (78 atoms): 57 to 127 s each on 8 vCPUs (AMD EPYC, AMD EPYC 9755, Intel Xeon).", "r²SCAN+rVV10 points of a first look at a cluster (first steps chosen on PET-MAD-S v1.6.0, corrected to them), in the DFT code, 5 runs (78 atoms): 86 to 198 s each on 8 vCPUs (AMD EPYC, AMD EPYC 9755).", "r²SCAN+rVV10 points of a first look at a cluster (first steps chosen on PET-OMat-S v1.0.0, corrected to them), in the DFT code, 4 runs (78 atoms): 87 to 192 s each on 8 vCPUs (AMD EPYC, Intel Xeon).", "r²SCAN+rVV10 points that relax a cluster, with the search for lower states, in the DFT code, 3 runs (78 atoms): 85 to 132 s each on 16 vCPUs (AMD EPYC, Intel Xeon).", "PBEsol points that relax a cluster, with the search for lower states, in the DFT code, 2 runs (78 atoms): 70 to 73 s each on 16 vCPUs (AMD EPYC).", "rev-vdW-DF2 points that relax a cluster, with the search for lower states, in the DFT code, 2 runs (78 atoms): 179 to 195 s each on 16 vCPUs (Intel Xeon).", "HSE06+D3(BJ) single point of a cluster on its slab, with the search for lower states, in the DFT code, 2 runs (78 atoms): 29 to 30 s each on one H100.", "r²SCAN+rVV10 single points of a cluster lifted off its slab, with the search for lower states, in the DFT code, 2 runs (6 atoms): 273 to 428 s each on 8 vCPUs (Intel Xeon)."]}